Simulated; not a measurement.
{"material": "P6/mmm NbAu₂(10-11) on P2₁/m HfS₃(001)", "family": "metals on semiconductors and insulators", "design": {"substrate": "HfS3", "film": "NbAu2", "fit": 1}, "method": "One abrupt interface between two stoichiometric slabs in vacuum, at 0 K, with the film strained to the substrate. Indices are on the axes of each space group's standard setting. Each crystal was relaxed beforehand in r²SCAN+rVV10 in VASP. The learned potential PET-MAD ranked its faces and endings, and with D3 chose the arrangement, and but for magnetic metals and some other magnets set the film's thinning and inner displacements and each slab's far face, which DFT holds as they are. r²SCAN+rVV10 in our DFT code (PAW, 480 eV, dipole correction) relaxed up to 6 Å on each side of the interface, and the same atoms of each slab alone, for up to three pairs of endings. The values are those of the pair with the highest work of separation less the cost of its two cuts, which is the potential's less what the bare slabs gain in DFT. Band edges are those of the unstrained bulk crystals in HSE06, plus any spin–orbit shift from r²SCAN in VASP, lined up by the atoms' potentials in each slab's middle, and followed to the interface along any field there.", "check_against_measurements": {"summary": "The barriers were compared with published measurements on 249 pairs, whatever face was measured and with a pair's two barriers related by its measured gap, and were 0.45 eV off for electrons and 0.53 for holes (root mean square), with the largest misses on wide gaps. Their differences between two substrates under one metal beat predicting none, though for electrons only narrowly without the gaps of over 5 eV, but those between two metals on one substrate didn't: they were 0.44 eV off against 0.38, though 70% of those measured at 0.2 eV or more had the right sign. The works were compared with those of 62 pairs, mostly from liquid drops on ceramics or glass and then raised by 28% (the median by which the solid metals' calculated surface energies exceed their liquids' measured surface tensions), and were 0.76 J/m² too high on average, most of all on nitrides, SiC and diamond, and their differences were worse than predicting none (1.04 against 0.54 J/m²). The dipole is unchecked. Where two metals' barriers were calculated to differ by 0.65 eV or more, the measured difference was typically a third of that, so a ranking of metals is the calculation's, and may not hold in real contacts. The 25 electron barriers that were calculated at 0.6 eV or less, with 1.5 eV or more for holes, were 0.5 eV too low on average. About a fifth of the library was added after this comparison: most of its magnets, ordered alloys and semimetals, every crystal of over 24 atoms, and those with Pr, Nd or a noble gas. Eleven electron barriers with those metals, seven of them Cr's, were then 0.77 eV off, or 0.43 without Cr on BN, which was 2.2 eV too low. Three more were stopped unfinished.", "properties": {"electron barrier": {"bar": "missed, with an error in a change of substrate of 0.63 eV, against a bar of 0.40 and 1.31 for predicting no change", "least_change_taken_as_resolved": "0.65 eV"}, "hole barrier": {"bar": "missed, with an error in a change of substrate of 0.80 eV, against a bar of 0.40 and 1.71 for predicting no change", "least_change_taken_as_resolved": "0.8 eV"}}, "failed": {"a barrier's change between two metals on one substrate": "an error of 0.44 eV, against a bar of 0.40 and 0.38 for predicting no change", "work of separation": "an error in a change of 1.04 J/m², against a bar of 0.45 and 0.54 for predicting no change"}}, "known_limit": "Against measurements of liquid metals on crystals with a gap, this method's works of separation did worse than predicting no change. They are those of ideal, clean faces, and can be many times the measured ones, above all on diamond, SiC and nitrides.", "warnings": ["Nothing tests how far the two crystals would react in time, or whether this interface could be grown. Other faces, endings or oxygen contents can give very different values."], "substrate": {"formula": "HfS3", "space_group": "P2_1/m", "lattice_lengths_A": [5.096, 3.591, 8.996], "face": "(001)", "cells_in_the_ending": 1, "outer_planes_before_relaxing": "S₂, Hf at 1.6 Å, S at 2.5 Å", "on_the_relaxed_bare_face": "each element's outermost atom lies at a depth of 0.0 Å for S and 1.6 Å for Hf", "hse06_gap_eV": 1.94, "r2scan_rvv10_gap_without_spin_orbit_coupling_eV": 1.41, "spin_orbit_coupling_included": true, "bare_ionisation_energy_eV": 6.54, "bare_electron_affinity_eV": 4.6}, "film": {"formula": "NbAu2", "space_group": "P6/mmm", "lattice_lengths_A": [4.65, 4.65, 2.733], "face": "(10-11)", "cells_in_the_ending": 1, "outer_planes_before_relaxing": "Au, Nb at 0.4 Å, Au at 0.8 Å, Au at 2.3 Å", "on_the_relaxed_bare_face": "each element's outermost atom lies at a depth of 0.0 Å for Au and 0.5 Å for Nb", "note": "The lattice lengths are the unstrained crystal's, and the bare levels the strained film's.", "bare_work_function_eV": 4.63}, "fit": "3 cells of NbAu₂(10-11) on 4 of HfS₃(001), with [01-1-1] along [1-20], in 73.2 Å² and 150 atoms; the film is strained by +4.7% and +3.0% in the plane and −3.5% along its normal", "values": {"electron_barrier_eV": 0.35, "hole_barrier_eV": 1.59, "work_of_separation_J_per_m2": 1.11, "shortest_distance_across_A": 2.39, "interface_dipole_eV": -0.32}, "standard_errors": {}, "definitions": {"electron_barrier_eV": "The substrate's conduction edge less the Fermi level.", "hole_barrier_eV": "The Fermi level less the substrate's valence edge.", "work_of_separation_J_per_m2": "The energy to part the interface into two relaxed slabs, with the film still strained.", "shortest_distance_across_A": "The shortest distance between an atom of the substrate and one of the film.", "interface_dipole_eV": "How far joining raises the film's levels against the substrate's, from where a common vacuum level puts them."}, "search": ["the learned potential PET-MAD, with D3's dispersion, relaxed 32 placings, and has a work of separation of 1.42 J/m² for this one", "HfS₃ ends, before relaxing and in one cell of its face, in S₂, Hf at 1.6 Å, S at 2.5 Å", "NbAu₂ ends, before relaxing and in one cell of its face, in Au, Nb at 0.4 Å, Au at 0.8 Å, Au at 2.3 Å"], "other_endings": [], "bonding": "shortest distance across 2.39 Å (Au–S, the film's atom first); contacts within 1.17 times their covalent radii and 0.7 Å of both atoms' shortest: Au–S 5.5 per nm² at 2.39–2.74 Å, Nb–S 8.2 per nm² at 2.59–2.70 Å", "structure": {"cell_A": [[7.182, 5.096, 0.0], [-7.182, 5.096, 0.0], [0.0, 0.0, 50.4]], "symbols": "S S Hf S S Hf S S S S Hf S S Hf S S S S Hf S S Hf S S S S Hf S S Hf S S S S Hf S S Hf S S S S Hf S S Hf S S S S Hf S S Hf S S S S Hf S S Hf S S S S Hf S S Hf S S S S Hf S S Hf S S S S Hf S S Hf S S S S Hf S S Hf S S Au Nb Au Au Nb Au Au Nb Au Au Nb Au Au Nb Au Au Nb Au Au Nb Au Au Nb Au Au Nb Au Au Nb Au Au Nb Au Au Nb Au Au Nb Au Au Nb Au Au Nb Au Au Nb Au Au Nb Au Au Nb Au", "substrate_atoms": 96, "positions_from_the_learned_potential_A": [[4.49, 4.94, 6.62], [-2.7, 7.01, 6.63], [-0.9, 5.97, 8.18], [-0.9, 8.52, 9.08], [-2.69, 5.97, 10.03], [4.49, 3.42, 10.93], [-0.9, 7.48, 12.47], [-0.9, 9.55, 12.49], [-2.69, 6.12, 15.53], [-2.69, 8.19, 15.55], [-0.9, 7.15, 17.09], [6.28, 4.6, 17.99], [-2.69, 7.15, 18.95], [4.49, 4.6, 19.85], [-0.9, 8.65, 21.39], [-0.9, 5.63, 21.41], [-2.69, 7.3, 24.45], [4.49, 4.28, 24.47], [-0.9, 8.33, 26.01], [-0.89, 5.78, 26.94], [4.49, 3.26, 27.87], [-2.69, 5.73, 28.79], [6.36, 4.71, 30.38], [-1.04, 6.89, 30.37], [0.9, 4.94, 6.62], [0.89, 1.92, 6.63], [-4.49, 5.97, 8.18], [2.69, 3.43, 9.08], [0.9, 0.87, 10.03], [0.9, 3.42, 10.93], [2.69, 2.38, 12.47], [2.69, 4.45, 12.49], [0.9, 1.02, 15.53], [0.9, 3.1, 15.55], [2.69, 2.05, 17.09], [2.69, 4.6, 17.99], [0.9, 2.05, 18.95], [0.9, 4.6, 19.85], [2.69, 3.56, 21.39], [-4.49, 5.63, 21.41], [0.9, 2.2, 24.45], [0.9, 4.28, 24.47], [2.69, 3.23, 26.01], [-4.49, 5.77, 26.94], [0.95, 3.24, 27.85], [0.95, 0.71, 28.81], [2.62, 4.7, 30.38], [-4.34, 6.9, 30.36], [-6.28, 4.94, 6.62], [0.89, 7.01, 6.63], [2.69, 5.97, 8.18], [-4.49, 3.43, 9.08], [0.9, 5.97, 10.03], [0.9, 8.52, 10.93], [2.69, 7.48, 12.47], [-4.49, 4.45, 12.49], [0.9, 6.12, 15.53], [0.9, 8.19, 15.55], [2.69, 7.15, 17.09], [-4.49, 4.6, 17.99], [0.9, 7.15, 18.95], [-6.28, 4.6, 19.85], [-4.49, 3.56, 21.39], [2.69, 5.63, 21.41], [0.9, 7.3, 24.45], [0.9, 9.37, 24.47], [-4.49, 3.23, 26.01], [2.69, 5.79, 26.98], [0.85, 8.33, 27.85], [0.85, 5.81, 28.81], [-4.48, 4.33, 30.09], [2.66, 7.19, 30.18], [-2.69, 4.94, 6.62], [-2.7, 1.92, 6.63], [-0.9, 0.88, 8.18], [-0.9, 3.43, 9.08], [4.49, 5.97, 10.03], [-2.69, 3.42, 10.93], [-0.9, 2.38, 12.47], [-0.9, 4.45, 12.49], [4.49, 6.12, 15.53], [-2.69, 3.1, 15.55], [-0.9, 2.05, 17.09], [-0.9, 4.6, 17.99], [-2.69, 2.05, 18.95], [-2.69, 4.6, 19.85], [-0.9, 3.56, 21.39], [6.28, 5.63, 21.41], [-2.69, 2.2, 24.45], [-2.69, 4.28, 24.47], [-0.9, 3.23, 26.01], [-0.89, 0.7, 26.98], [-2.69, 3.21, 27.81], [4.49, 5.82, 28.83], [-0.9, 4.33, 30.08], [-0.85, 2.1, 30.18], [-5.13, 6.5, 43.78], [-2.73, 4.34, 43.21], [2.06, 7.7, 43.21], [-5.12, 4.79, 41.62], [-2.73, 2.78, 41.25], [-2.73, 5.92, 40.88], [2.06, 8.19, 39.42], [-5.12, 6.14, 39.05], [-2.73, 4.17, 38.69], [2.06, 6.5, 37.24], [-5.11, 4.51, 36.89], [-2.73, 2.5, 36.45], [-2.72, 4.83, 35.0], [2.04, 7.9, 34.72], [-5.15, 5.95, 34.4], [-2.7, 2.92, 32.91], [-0.36, 1.14, 32.51], [-5.01, 4.23, 32.41], [-0.34, 6.5, 43.78], [2.06, 4.34, 43.21], [-0.34, 2.61, 43.21], [-0.33, 4.79, 41.62], [2.06, 2.78, 41.25], [2.06, 5.92, 40.88], [-0.33, 3.09, 39.42], [-0.33, 6.14, 39.05], [2.06, 4.17, 38.69], [-0.33, 1.41, 37.24], [-0.35, 4.52, 36.89], [2.07, 2.5, 36.53], [2.06, 4.77, 35.06], [-0.31, 2.82, 34.72], [-0.3, 5.98, 34.39], [1.95, 3.0, 32.84], [-2.7, 6.27, 32.38], [-0.4, 4.24, 32.41], [4.45, 6.5, 43.78], [-0.34, 9.43, 43.21], [-2.73, 7.7, 43.21], [4.46, 4.79, 41.62], [-0.34, 7.87, 41.25], [-0.33, 0.82, 40.88], [-2.73, 8.19, 39.42], [4.45, 6.14, 39.05], [-0.33, 9.27, 38.69], [-2.73, 6.5, 37.24], [4.45, 4.52, 36.89], [-0.34, 7.6, 36.53], [-0.34, 9.88, 35.07], [-2.72, 7.8, 34.62], [4.45, 5.8, 34.32], [-0.22, 8.14, 32.84], [2.08, 6.24, 32.51], [4.45, 4.07, 32.27]], "relaxed_positions_A": [[4.49, 4.94, 6.62], [-2.7, 7.01, 6.63], [-0.9, 5.97, 8.18], [-0.9, 8.52, 9.08], [-2.69, 5.97, 10.03], [4.49, 3.42, 10.93], [-0.9, 7.48, 12.47], [-0.9, 9.55, 12.49], [-2.69, 6.12, 15.53], [-2.69, 8.19, 15.55], [-0.9, 7.15, 17.09], [6.28, 4.6, 17.99], [-2.69, 7.15, 18.95], [4.49, 4.6, 19.85], [-0.9, 8.65, 21.39], [-0.9, 5.63, 21.41], [-2.69, 7.3, 24.45], [4.49, 4.28, 24.47], [-0.9, 8.33, 26.01], [-0.91, 5.78, 26.94], [4.49, 3.25, 27.88], [-2.69, 5.74, 28.84], [6.35, 4.72, 30.36], [-1.01, 6.92, 30.39], [0.9, 4.94, 6.62], [0.89, 1.92, 6.63], [-4.49, 5.97, 8.18], [2.69, 3.43, 9.08], [0.9, 0.87, 10.03], [0.9, 3.42, 10.93], [2.69, 2.38, 12.47], [2.69, 4.45, 12.49], [0.9, 1.02, 15.53], [0.9, 3.1, 15.55], [2.69, 2.05, 17.09], [2.69, 4.6, 17.99], [0.9, 2.05, 18.95], [0.9, 4.6, 19.85], [2.69, 3.56, 21.39], [-4.49, 5.63, 21.41], [0.9, 2.2, 24.45], [0.9, 4.28, 24.47], [2.69, 3.23, 26.01], [-4.48, 5.78, 26.94], [0.95, 3.25, 27.85], [0.95, 0.72, 28.82], [2.62, 4.72, 30.37], [-4.37, 6.92, 30.38], [-6.28, 4.94, 6.62], [0.89, 7.01, 6.63], [2.69, 5.97, 8.18], [-4.49, 3.43, 9.08], [0.9, 5.97, 10.03], [0.9, 8.52, 10.93], [2.69, 7.48, 12.47], [-4.49, 4.45, 12.49], [0.9, 6.12, 15.53], [0.9, 8.19, 15.55], [2.69, 7.15, 17.09], [-4.49, 4.6, 17.99], [0.9, 7.15, 18.95], [-6.28, 4.6, 19.85], [-4.49, 3.56, 21.39], [2.69, 5.63, 21.41], [0.9, 7.3, 24.45], [0.9, 9.37, 24.47], [-4.49, 3.23, 26.01], [2.69, 5.79, 26.97], [0.85, 8.34, 27.85], [0.85, 5.82, 28.82], [-4.5, 4.34, 30.1], [2.65, 7.21, 30.17], [-2.69, 4.94, 6.62], [-2.7, 1.92, 6.63], [-0.9, 0.88, 8.18], [-0.9, 3.43, 9.08], [4.49, 5.97, 10.03], [-2.69, 3.42, 10.93], [-0.9, 2.38, 12.47], [-0.9, 4.45, 12.49], [4.49, 6.12, 15.53], [-2.69, 3.1, 15.55], [-0.9, 2.05, 17.09], [-0.9, 4.6, 17.99], [-2.69, 2.05, 18.95], [-2.69, 4.6, 19.85], [-0.9, 3.56, 21.39], [6.28, 5.63, 21.41], [-2.69, 2.2, 24.45], [-2.69, 4.28, 24.47], [-0.9, 3.23, 26.01], [-0.89, 0.7, 26.97], [-2.69, 3.22, 27.82], [4.49, 5.83, 28.84], [-0.89, 4.34, 30.09], [-0.86, 2.11, 30.16], [-5.12, 6.43, 43.81], [-2.72, 4.27, 43.24], [2.06, 7.64, 43.24], [-5.11, 4.73, 41.65], [-2.72, 2.71, 41.28], [-2.72, 5.85, 40.91], [2.07, 8.12, 39.45], [-5.11, 6.07, 39.09], [-2.72, 4.1, 38.72], [2.07, 6.44, 37.27], [-5.1, 4.48, 36.96], [-2.72, 2.45, 36.49], [-2.72, 4.77, 35.04], [2.06, 7.87, 34.75], [-5.13, 5.88, 34.42], [-2.71, 2.91, 32.96], [-0.31, 1.15, 32.5], [-5.06, 4.17, 32.42], [-0.33, 6.43, 43.81], [2.07, 4.27, 43.24], [-0.33, 2.54, 43.24], [-0.32, 4.73, 41.65], [2.07, 2.71, 41.28], [2.07, 5.85, 40.91], [-0.32, 3.02, 39.45], [-0.32, 6.07, 39.09], [2.07, 4.1, 38.72], [-0.32, 1.34, 37.27], [-0.33, 4.48, 36.96], [2.08, 2.45, 36.54], [2.07, 4.74, 35.09], [-0.31, 2.77, 34.75], [-0.31, 5.88, 34.42], [2.03, 2.98, 32.91], [-2.71, 6.3, 32.41], [-0.36, 4.17, 32.42], [4.46, 6.43, 43.81], [-0.33, 9.36, 43.24], [-2.72, 7.64, 43.24], [4.47, 4.73, 41.65], [-0.33, 7.8, 41.28], [-0.32, 0.75, 40.91], [-2.72, 8.12, 39.45], [4.46, 6.07, 39.09], [-0.32, 9.2, 38.72], [-2.72, 6.44, 37.27], [4.46, 4.49, 36.96], [-0.33, 7.55, 36.54], [-0.33, 9.83, 35.09], [-2.72, 7.8, 34.64], [4.46, 5.77, 34.37], [-0.27, 8.09, 32.91], [2.05, 6.25, 32.5], [4.47, 4.13, 32.26]], "largest_force_eV_per_A": 0.027}, "run_times": ["structure search with the learned potential PET-MAD and D3 (150 atoms): 165 s on 16 vCPUs (Intel Xeon).", "r²SCAN+rVV10 potentials and edges of a bulk crystal in our DFT code (8 atoms): 7 s on 16 vCPUs (Intel Xeon).", "HSE06 band edges of a bulk crystal in our DFT code (8 atoms): 13 s on 16 vCPUs (Intel Xeon).", "r²SCAN+rVV10 relaxation of a slab in our DFT code, 3 runs (54 to 150 atoms): 34 to 448 s each on 16 vCPUs (AMD EPYC).", "r²SCAN+rVV10 single point of a slab in our DFT code, 3 runs (54 to 150 atoms): 44 to 580 s each on 16 vCPUs (AMD EPYC, Intel Xeon)."]}